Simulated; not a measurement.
{"material": "P-6m2 WC(10-10) on I4mm BaSrTi₂O₆(110) [perovskite (100)]", "family": "metals on semiconductors and insulators", "design": {"substrate": "BaSrTi2O6", "film": "WC", "fit": 1}, "method": "One abrupt interface between two stoichiometric slabs in vacuum, at 0 K, with the film strained to the substrate. Indices are on the axes of each space group's standard setting. Each crystal was relaxed beforehand in r²SCAN+rVV10 in VASP. The learned potential PET-MAD ranked its faces and endings, and with D3 chose the arrangement, and but for magnetic metals and some other magnets set the film's thinning and inner displacements and each slab's far face, which DFT holds as they are. r²SCAN+rVV10 in our DFT code (PAW, 480 eV, dipole correction) relaxed up to 6 Å on each side of the interface, and the same atoms of each slab alone, for up to three pairs of endings. The values are those of the pair with the highest work of separation less the cost of its two cuts, which is the potential's less what the bare slabs gain in DFT. Band edges are those of the unstrained bulk crystals in HSE06, plus any spin–orbit shift from r²SCAN in VASP, lined up by the atoms' potentials in each slab's middle, and followed to the interface along any field there.", "check_against_measurements": {"summary": "The barriers were compared with published measurements on 249 pairs, whatever face was measured and with a pair's two barriers related by its measured gap, and were 0.45 eV off for electrons and 0.53 for holes (root mean square), with the largest misses on wide gaps. Their differences between two substrates under one metal beat predicting none, though for electrons only narrowly without the gaps of over 5 eV, but those between two metals on one substrate didn't: they were 0.44 eV off against 0.38, though 70% of those measured at 0.2 eV or more had the right sign. The works were compared with those of 62 pairs, mostly from liquid drops on ceramics or glass and then raised by 28% (the median by which the solid metals' calculated surface energies exceed their liquids' measured surface tensions), and were 0.76 J/m² too high on average, most of all on nitrides, SiC and diamond, and their differences were worse than predicting none (1.04 against 0.54 J/m²). The dipole is unchecked. Where two metals' barriers were calculated to differ by 0.65 eV or more, the measured difference was typically a third of that, so a ranking of metals is the calculation's, and may not hold in real contacts. The 25 electron barriers that were calculated at 0.6 eV or less, with 1.5 eV or more for holes, were 0.5 eV too low on average. About a fifth of the library was added after this comparison: most of its magnets, ordered alloys and semimetals, every crystal of over 24 atoms, and those with Pr, Nd or a noble gas. Eleven electron barriers with those metals, seven of them Cr's, were then 0.77 eV off, or 0.43 without Cr on BN, which was 2.2 eV too low. Three more were stopped unfinished.", "properties": {"electron barrier": {"bar": "missed, with an error in a change of substrate of 0.63 eV, against a bar of 0.40 and 1.31 for predicting no change", "least_change_taken_as_resolved": "0.65 eV"}, "hole barrier": {"bar": "missed, with an error in a change of substrate of 0.80 eV, against a bar of 0.40 and 1.71 for predicting no change", "least_change_taken_as_resolved": "0.8 eV"}}, "failed": {"a barrier's change between two metals on one substrate": "an error of 0.44 eV, against a bar of 0.40 and 0.38 for predicting no change", "work of separation": "an error in a change of 1.04 J/m², against a bar of 0.45 and 0.54 for predicting no change"}}, "known_limit": "Against measurements of liquid metals on crystals with a gap, this method's works of separation did worse than predicting no change. They are those of ideal, clean faces, and can be many times the measured ones, above all on diamond, SiC and nitrides. Our DFT code often warns that a k-mesh, which is shifted off Γ, lacks the crystal's symmetry. For 107 bulk crystals with that warning, the HSE06 gaps were within 0.1 eV of VASP's. Its effect on the slabs is untested.", "warnings": ["BaSrTi₂O₆ is a small ordered cell, which stands for a crystal whose mixed atoms are usually disordered. Its gap and band edges may differ from a random one's by a few tenths of an eV.", "Nothing tests how far the two crystals would react in time, or whether this interface could be grown. Other faces, endings or oxygen contents can give very different values."], "substrate": {"formula": "BaSrTi2O6", "space_group": "I4mm", "lattice_lengths_A": [5.577, 5.577, 7.928], "face": "(110)", "cells_in_the_ending": 1, "outer_planes_before_relaxing": "Ti₂O₄, BaSrO₂ at 2.0 Å", "on_the_relaxed_bare_face": "each element's outermost atom lies at a depth of 0.0 Å for O, 0.1 Å for Ti, 1.8 Å for Sr and 1.9 Å for Ba", "hse06_gap_eV": 3.31, "r2scan_rvv10_gap_without_spin_orbit_coupling_eV": 2.23, "spin_orbit_coupling_included": true, "bare_ionisation_energy_eV": 7.32, "bare_electron_affinity_eV": 4.01}, "film": {"formula": "WC", "space_group": "P-6m2", "lattice_lengths_A": [2.905, 2.905, 2.833], "face": "(10-10)", "cells_in_the_ending": 1, "outer_planes_before_relaxing": "C, W at 0.8 Å, C at 2.5 Å", "on_the_relaxed_bare_face": "each element's outermost atom lies at a depth of 0.0 Å for C and 0.6 Å for W", "note": "The lattice lengths are the unstrained crystal's, and the bare levels the strained film's.", "bare_work_function_eV": 5.59}, "fit": "4 cells of WC(10-10) on 1 of BaSrTi₂O₆(110), with [1-210] along [1-11], in 31.3 Å² and 90 atoms; the film is strained by −1.3% and −3.8% in the plane and +1.5% along its normal", "values": {"electron_barrier_eV": 1.4, "hole_barrier_eV": 1.9, "work_of_separation_J_per_m2": 1.32, "shortest_distance_across_A": 2.1, "interface_dipole_eV": 0.18}, "standard_errors": {}, "definitions": {"electron_barrier_eV": "The substrate's conduction edge less the Fermi level.", "hole_barrier_eV": "The Fermi level less the substrate's valence edge.", "work_of_separation_J_per_m2": "The energy to part the interface into two relaxed slabs, with the film still strained.", "shortest_distance_across_A": "The shortest distance between an atom of the substrate and one of the film.", "interface_dipole_eV": "How far joining raises the film's levels against the substrate's, from where a common vacuum level puts them."}, "search": ["the learned potential PET-MAD, with D3's dispersion, relaxed 32 placings of 2 pairs of endings, and has a work of separation of 1.11 J/m² for this one", "BaSrTi₂O₆ ends, before relaxing and in one cell of its face, in Ti₂O₄, BaSrO₂ at 2.0 Å", "WC ends, before relaxing and in one cell of its face, in C, W at 0.8 Å, C at 2.5 Å", "BaSrTi₂O₆'s indices are on its ordered cell's axes, and its (110) is the (100) face of its parent perovskite"], "other_endings": ["in the same DFT with BaSrTi₂O₆ ending in BaSrO₂, Ti₂O₄ at 2.0 Å, which ranks 0.62 J/m² behind: electron barrier 2.62 eV, hole barrier 0.69 eV, dipole +2.11 eV and work of separation 0.71 J/m², with a bare ionisation energy of 4.17 eV for BaSrTi₂O₆ and C–Ba nearest across (its joined cell's furthest atom, of Sr, moved 0.20 Å; less sure, for charge in r²SCAN's own bands)"], "bonding": "shortest distance across 2.10 Å (C–Ti, the film's atom first); contacts within 1.17 times their covalent radii and 0.7 Å of both atoms' shortest: C–Ti 6.4 per nm² at 2.10–2.12 Å, W–O 6.4 per nm² at 2.45–2.54 Å", "structure": {"cell_A": [[5.592, 0.0, 0.0], [-0.029, 5.591, 0.0], [0.0, 0.0, 44.8]], "symbols": "Ba Sr O O O Ti Ti O O O Ba Sr O O O Ti Ti O O O Ba Sr O O O Ti Ti O O O Ba Sr O O O Ti Ti O O O Ba Sr O O O Ti Ti O O O W C W C W C W C W C W C W C W C W C W C W C W C W C W C W C W C W C W C W C W C", "substrate_atoms": 50, "positions_from_the_learned_potential_A": [[2.77, 2.82, 7.06], [0.0, 0.01, 7.35], [2.72, 0.03, 7.07], [5.54, 2.87, 7.07], [1.34, 4.23, 9.01], [2.79, 0.01, 8.97], [-0.01, 2.8, 8.97], [4.12, 4.24, 8.99], [1.35, 1.45, 9.0], [4.15, 1.43, 8.98], [5.57, 0.02, 11.03], [2.78, 2.81, 11.02], [5.51, 2.84, 11.0], [2.75, 0.06, 11.0], [4.13, 1.45, 12.95], [-0.01, 2.79, 12.96], [2.77, 5.59, 12.96], [1.33, 1.46, 12.96], [4.11, 4.25, 12.96], [1.32, 4.25, 12.96], [2.76, 2.82, 14.93], [5.58, 0.01, 14.93], [2.74, 0.05, 14.93], [5.53, 2.85, 14.93], [1.32, 4.25, 16.89], [2.77, 5.59, 16.9], [-0.01, 2.79, 16.9], [4.11, 4.25, 16.9], [1.33, 1.46, 16.9], [4.13, 1.45, 16.9], [5.57, 0.02, 18.87], [2.77, 2.8, 18.87], [5.52, 2.84, 18.87], [2.75, 0.06, 18.87], [4.1, 1.46, 20.83], [0.05, 2.81, 20.84], [2.84, 0.03, 20.85], [1.31, 1.45, 20.8], [4.12, 4.28, 20.89], [1.33, 4.21, 20.82], [2.8, 2.84, 22.82], [0.06, 0.04, 22.89], [2.61, 0.09, 22.8], [0.01, 2.79, 22.8], [1.3, 4.25, 24.78], [2.98, 0.04, 24.73], [0.11, 2.87, 24.74], [4.14, 4.28, 24.61], [1.31, 1.47, 24.99], [4.15, 1.41, 24.65], [1.26, 1.47, 37.74], [2.66, 0.07, 36.96], [2.66, 1.47, 35.26], [1.27, 0.07, 34.38], [1.27, 1.47, 32.69], [2.67, 0.07, 31.83], [2.66, 1.47, 30.13], [1.28, 0.07, 29.25], [1.27, 1.47, 27.44], [2.71, 0.05, 26.88], [4.06, 1.47, 37.74], [5.46, 0.07, 36.96], [5.46, 1.47, 35.26], [4.07, 0.07, 34.38], [4.06, 1.47, 32.69], [5.47, 0.07, 31.83], [5.47, 1.47, 30.13], [4.07, 0.07, 29.31], [4.06, 1.46, 27.59], [5.44, 0.06, 27.0], [1.25, 4.26, 37.74], [2.65, 2.86, 36.96], [2.65, 4.26, 35.26], [1.26, 2.86, 34.38], [1.25, 4.26, 32.69], [2.66, 2.86, 31.83], [2.65, 4.26, 30.13], [1.26, 2.86, 29.25], [1.25, 4.26, 27.53], [2.68, 2.87, 27.0], [4.04, 4.26, 37.74], [5.45, 2.86, 36.96], [5.44, 4.26, 35.26], [4.05, 2.86, 34.38], [4.05, 4.26, 32.69], [5.46, 2.86, 31.83], [5.45, 4.26, 30.13], [4.06, 2.86, 29.31], [4.05, 4.26, 27.6], [5.41, 2.88, 26.88]], "relaxed_positions_A": [[2.77, 2.82, 7.06], [0.0, 0.01, 7.35], [2.72, 0.03, 7.07], [5.54, 2.87, 7.07], [1.34, 4.23, 9.01], [2.79, 0.01, 8.97], [-0.01, 2.8, 8.97], [4.12, 4.24, 8.99], [1.35, 1.45, 9.0], [4.15, 1.43, 8.98], [5.57, 0.02, 11.03], [2.78, 2.81, 11.02], [5.51, 2.84, 11.0], [2.75, 0.06, 11.0], [4.13, 1.45, 12.95], [-0.01, 2.79, 12.96], [2.77, 5.59, 12.96], [1.33, 1.46, 12.96], [4.11, 4.25, 12.96], [1.32, 4.25, 12.96], [2.76, 2.82, 14.93], [5.58, 0.01, 14.93], [2.74, 0.05, 14.93], [5.53, 2.85, 14.93], [1.32, 4.25, 16.89], [2.77, 5.59, 16.9], [-0.01, 2.79, 16.9], [4.11, 4.25, 16.9], [1.33, 1.46, 16.9], [4.13, 1.45, 16.9], [5.57, 0.02, 18.87], [2.77, 2.8, 18.87], [5.52, 2.84, 18.87], [2.75, 0.06, 18.87], [4.12, 1.44, 20.86], [0.05, 2.82, 20.83], [2.83, 0.02, 20.84], [1.33, 1.46, 20.8], [4.11, 4.26, 20.88], [1.33, 4.22, 20.81], [2.8, 2.83, 22.84], [0.05, 0.04, 22.87], [2.59, 0.06, 22.8], [0.02, 2.82, 22.81], [1.31, 4.24, 24.91], [2.95, 0.03, 24.72], [0.09, 2.84, 24.75], [4.15, 4.28, 24.66], [1.32, 1.45, 24.97], [4.16, 1.41, 24.69], [1.28, 1.45, 37.67], [2.68, 0.05, 36.89], [2.68, 1.45, 35.19], [1.29, 0.05, 34.31], [1.28, 1.45, 32.62], [2.69, 0.05, 31.76], [2.68, 1.44, 30.07], [1.3, 0.05, 29.19], [1.28, 1.45, 27.42], [2.72, 0.04, 26.83], [4.07, 1.45, 37.67], [5.48, 0.05, 36.89], [5.47, 1.45, 35.19], [4.08, 0.05, 34.31], [4.08, 1.45, 32.62], [5.49, 0.05, 31.76], [5.48, 1.45, 30.07], [4.08, 0.05, 29.23], [4.07, 1.44, 27.52], [5.46, 0.04, 26.93], [1.26, 4.24, 37.67], [2.67, 2.84, 36.89], [2.66, 4.24, 35.19], [1.27, 2.84, 34.31], [1.27, 4.24, 32.62], [2.68, 2.84, 31.76], [2.66, 4.24, 30.07], [1.27, 2.84, 29.19], [1.26, 4.24, 27.45], [2.69, 2.85, 26.93], [4.06, 4.24, 37.67], [5.46, 2.84, 36.89], [5.46, 4.24, 35.19], [4.07, 2.84, 34.31], [4.06, 4.24, 32.62], [5.47, 2.84, 31.76], [5.47, 4.24, 30.07], [4.08, 2.84, 29.23], [4.06, 4.24, 27.52], [5.44, 2.85, 26.83]], "largest_force_eV_per_A": 0.035}, "run_times": ["structure search with the learned potential PET-MAD and D3 (90 atoms): 161 s on 16 vCPUs (Intel Xeon).", "r²SCAN+rVV10 potentials and edges of a bulk crystal in our DFT code (10 atoms): 10 s on 16 vCPUs (AMD EPYC).", "HSE06 band edges of a bulk crystal in our DFT code (10 atoms): 11 s on 16 vCPUs (AMD EPYC).", "r²SCAN+rVV10 relaxation of a slab in our DFT code, 5 runs (40 to 90 atoms): 73 to 523 s each on 16 vCPUs (AMD EPYC, Intel Xeon).", "r²SCAN+rVV10 single point of a slab in our DFT code, 5 runs (40 to 90 atoms): 36 to 326 s each on 16 vCPUs (Intel Xeon)."]}